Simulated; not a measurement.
{"material": "amorphous Ge₄₀Si₇Se₅₃", "family": "chalcogenide glasses", "design": {"Ge": 40, "As": 0, "Sb": 0, "Si": 7, "Ga": 0, "chalcogens": {"Se": 100}}, "nominal_atomic_percent": {"Ge": 40, "Si": 7, "Se": 53.0}, "method": "One small cell of this glass, which a learned potential quenched from the melt. r²SCAN-D3 in the DFT code relaxed the atoms without spin, in a cell whose volume the potential had set, and HSE06 was run on the result. A gap lies between a cell's highest filled and lowest empty levels at Γ. The gap without tail states leaves about four orbitals per hundred atoms out of each band. The formation energy is from the elements' crystals, with no correction. The quench is many orders of magnitude faster than any real melt's, and the glass has no hydrogen or pores, so a deposited film may be denser or lighter. This composition may crystallise or unmix when it is really melted. In tests r²SCAN-D3 lowered the potential's resting cells by 20 to 75 meV/atom, so the potential's structures are approximate.", "check_against_measurements": "None of these values has been checked against measurements.", "atoms_in_the_cell": {"Ge": 32, "Se": 42, "Si": 6}, "shows_crystalline_order": false, "formation_energy_ev_per_atom": -0.172, "r2scan_gap_ev": 0.942, "r2scan_gap_without_tail_states_ev": 1.496, "hse06_gap_ev": 1.306, "hse06_gap_without_tail_states_ev": 1.885, "relaxation": {"converged": true, "steps": 13, "energy_change_ev": -3.526, "largest_force_left_ev_per_angstrom": 0.043}, "structure_from_the_learned_potential": {"cubic_cell_side_angstrom": 13.014, "positions_angstrom": {"Ge": [[4.978, 1.773, 2.489], [11.185, 11.454, 0.657], [3.099, 9.851, 9.294], [12.186, 4.454, 9.911], [5.138, 0.078, 10.495], [3.031, 1.402, 9.712], [2.227, 6.247, 9.395], [10.917, 4.929, 3.488], [4.73, 5.862, 9.243], [1.258, 1.221, 0.213], [10.3, 7.963, 5.493], [5.547, 9.106, 1.809], [10.645, 1.765, 12.222], [5.089, 3.932, 7.607], [0.442, 4.612, 0.953], [8.095, 9.066, 0.94], [9.592, 7.257, 10.818], [7.974, 2.881, 5.881], [4.515, 4.045, 3.542], [12.97, 12.655, 5.424], [10.565, 10.56, 11.288], [3.008, 8.35, 1.627], [4.423, 4.982, 13.013], [10.339, 7.553, 1.18], [4.101, 11.541, 12.171], [7.394, 12.74, 0.804], [0.764, 3.18, 3.151], [1.761, 12.046, 3.755], [12.983, 11.232, 9.288], [1.594, 10.452, 1.823], [11.581, 4.151, 12.342], [7.166, 2.782, 12.617]], "Se": [[0.964, 9.056, 9.909], [10.357, 3.357, 8.553], [4.579, 2.511, 0.024], [6.812, 0.764, 5.309], [0.22, 1.485, 6.969], [2.399, 8.249, 4.009], [6.087, 9.026, 4.184], [1.651, 11.74, 12.693], [9.58, 5.533, 12.797], [7.461, 0.432, 11.498], [12.519, 6.497, 2.212], [8.827, 6.376, 6.845], [6.021, 4.578, 5.419], [5.965, 5.727, 11.305], [11.558, 8.353, 11.893], [8.972, 11.246, 1.894], [4.393, 9.377, 11.309], [2.292, 1.173, 2.636], [12.29, 9.963, 2.17], [12.398, 1.108, 10.53], [8.191, 9.587, 11.585], [2.274, 6.94, 6.987], [12.533, 10.569, 6.736], [1.305, 4.001, 8.932], [5.3, 5.799, 2.06], [5.774, 7.702, 8.058], [5.221, 11.717, 1.37], [10.738, 12.87, 4.614], [2.319, 12.115, 8.782], [11.892, 0.785, 1.193], [9.804, 12.771, 8.218], [7.05, 2.646, 8.375], [9.157, 6.793, 3.528], [5.948, 11.966, 8.505], [2.185, 5.745, 12.621], [11.712, 6.628, 8.947], [3.749, 11.732, 5.041], [8.807, 9.98, 5.999], [7.731, 1.837, 1.883], [12.231, 5.311, 5.617], [2.35, 4.51, 4.412], [3.757, 1.824, 7.222]], "Si": [[11.504, 1.283, 8.418], [4.029, 9.461, 5.078], [10.412, 11.497, 6.393], [3.811, 8.565, 7.302], [5.892, 0.906, 7.361], [10.736, 5.35, 7.306]]}}, "structure_relaxed_by_dft": {"cubic_cell_side_angstrom": 13.014, "positions_angstrom": {"Ge": [[5.391, 1.725, 2.554], [11.055, 11.121, 0.895], [3.108, 9.974, 9.184], [12.455, 4.017, 10.212], [5.186, 0.548, 10.393], [2.894, 1.523, 9.58], [1.843, 6.478, 9.302], [10.678, 4.692, 3.64], [4.342, 5.958, 9.202], [1.169, 1.236, 0.425], [10.178, 7.699, 5.687], [5.659, 9.362, 1.756], [10.648, 1.385, 12.133], [5.125, 4.153, 7.455], [0.416, 4.324, 1.189], [8.078, 8.89, 0.756], [9.648, 7.018, 10.799], [7.933, 3.129, 5.446], [4.518, 4.036, 3.422], [12.83, 12.468, 5.207], [10.614, 10.71, 11.427], [3.296, 8.363, 1.453], [4.101, 4.923, 12.954], [10.389, 7.359, 1.357], [4.252, 11.833, 12.019], [7.916, 12.458, 0.341], [0.714, 3.052, 3.469], [1.788, 12.036, 3.629], [0.098, 11.436, 8.968], [1.859, 10.44, 1.67], [11.572, 3.762, 12.6], [6.986, 3.228, 12.96]], "Se": [[0.961, 9.405, 10.025], [10.511, 3.15, 8.882], [4.418, 2.556, 0.18], [6.857, 0.832, 5.182], [0.163, 1.328, 6.786], [2.524, 8.369, 3.838], [6.16, 9.34, 4.128], [1.804, 11.943, 12.629], [9.731, 5.281, 12.823], [7.291, 1.174, 11.371], [12.489, 6.162, 2.46], [8.768, 6.133, 7.244], [5.981, 4.878, 5.248], [5.617, 5.655, 11.217], [11.345, 8.384, 11.954], [9.122, 10.533, 2.29], [4.528, 9.652, 11.12], [2.28, 1.201, 2.667], [12.564, 9.772, 2.103], [12.663, 1.142, 10.508], [8.117, 10.454, 11.748], [2.069, 7.187, 6.93], [12.515, 10.418, 6.465], [1.331, 4.068, 8.748], [5.164, 5.886, 1.851], [5.675, 7.646, 8.092], [5.472, 11.874, 1.112], [10.548, 12.692, 4.58], [2.488, 12.21, 8.485], [11.768, 0.537, 1.227], [9.861, 12.647, 8.248], [7.166, 2.882, 8.077], [9.038, 6.574, 3.7], [6.096, 12.203, 8.527], [1.826, 5.424, 12.519], [11.677, 6.341, 9.365], [3.66, 11.857, 5.063], [8.738, 9.769, 6.443], [7.724, 2.411, 2.173], [12.074, 4.978, 5.832], [2.409, 4.498, 4.426], [3.866, 2.027, 7.166]], "Si": [[11.617, 1.065, 8.42], [4.066, 9.572, 4.987], [10.327, 11.294, 6.394], [3.79, 8.63, 7.214], [6.011, 1.034, 7.247], [10.728, 5.158, 7.573]]}}, "run_times": ["a learned potential's quench at 0.5 K/ps in LAMMPS, 4 melts to a run, 4 runs (400 atoms): 7,090 to 7,189 s each on 4 vCPUs (AMD EPYC).", "a learned potential's quench of 6 small cells in LAMMPS (80 atoms): 209 s on 4 vCPUs (AMD EPYC).", "r²SCAN-D3 relaxation, 6 runs (79 to 81 atoms): 82 to 441 s each on 16 vCPUs (AMD EPYC, Intel Xeon).", "r²SCAN-D3 single point, 6 runs (79 to 81 atoms): 16 to 42 s each on 16 vCPUs (Intel Xeon).", "HSE06 single point, 6 runs (79 to 81 atoms): 170 to 481 s each on 16 vCPUs (AMD EPYC, Intel Xeon)."]}